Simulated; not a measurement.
{"property": "how strain changes a point defect's energies", "host": "silicon", "formula": "Si", "defect": "S on a site of Si paired with a vacancy of Si", "symbol": "S_Si–v_Si", "method": "Plane-wave PAW DFT in our DFT code, in a supercell of 256 sites with one k-point away from Γ, Gaussian smearing of 0.01 eV and no symmetry, at 0 K and without vibrations, dispersion or spin–orbit coupling. Each charge starts from its own lowest site, structure and spin, which a search of many sites, rebonded shapes and random moves had found in r²SCAN and HSE06, without strain and with an older build. Other low shapes or spins were tried again here, and any that came lower was taken. HSE06 relaxed the atoms to 0.005 eV/Å without strain, and to 0.01 at each strain of the series. DD-r²SCAN and r²SCAN each moved the atoms again, without strain. Each method has its own lattice and elastic constants, and its cutoff's middle is 390 eV in HSE06, 450 eV in DD-r²SCAN and 450 eV in r²SCAN. DD-r²SCAN is a dielectric-dependent global hybrid on r²SCAN, whose 8.5% of exact exchange is the inverse of r²SCAN's optical permittivity. G₀W₀ gives only the slope of the host's gap, on r²SCAN's orbitals and lattice and among 6×6×6 k-points, and warned that its gap or screening isn't converged. Each relaxed cell was searched for lower electronic states, with an open shell's net spin held. A strained one starts from the unstrained structure and magnetic order, so another form may come lower under strain. Dipoles come from the stress less the perfect supercell's, averaged over the defect's own symmetry. Charged formation energies have Kumagai and Oba's correction, with r²SCAN's static permittivity and its slope in the strain. Their dipoles take the band edge's own slope, in place of the program's estimated offset.", "known_error": "Against measurements, and as a share of their mean size, HSE06 missed the volumes of 12 dopants in Si, Ge, GaAs and diamond by 20% on average, the pressure shifts of 16 levels in Si, Ge, GaAs and InP by 19%, and the traceless dipoles of 6 defects in Si and diamond by 26%, with every clear sign right. Most of those levels' shifts are largely the band's own. No other host was checked, and so no oxide or nitride.", "definitions": "Strain and stress are positive in tension. The conventional cell's a lies along x and its b in the plane of x and y, and tensors are listed as xx, yy, zz, yz, xz and xy. The elastic dipole is minus the formation energy's slope in the strain, with the atoms' chemical potentials fixed. The relaxation volume is that energy's slope in the pressure, where 1 Å³ is 6.24 meV/GPa. It's the crystal's change of volume at a fixed number of sites. An atom's listed neighbours are only its nearest, and may leave out bonds that are over about a tenth longer. So these volumes and the series leave out the new site that a vacancy's atom may take elsewhere, which its formation volume and enthalpy would include. A charged defect's values depend on where its electrons go, and have the Fermi level tied to the valence band's top unless they name the conduction band. Where a strain splits either edge, dipoles and slopes take its mean, while the series takes the highest valence state and the lowest conduction one. Under biaxial strain the crystal is a film on the named plane with a free face, and under uniaxial stress a bar along the named direction with free sides, both by linear elasticity. Slopes are for the printed orientation under each equivalent plane or direction. The series takes at each sign the one that lowers the energy most, as if the defect could turn. Each charge is oriented and turned by itself, so the difference of two charges' printed slopes needn't be a level's.", "notes": ["At the charge 0: Another spin lay close in the search, so the spin is uncertain.", "At a biaxial strain of -2% in HSE06, the charge 0 may have changed its form, as an atom moved 0.38 Å.", "At a biaxial strain of -1% in HSE06, the charge 0 may have changed its form, as an atom moved 0.37 Å.", "At a uniaxial strain of -1% in HSE06, the charge 0 may have changed its form, as an atom moved 0.38 Å."], "host_crystal": {"space_group": "Fd-3m", "a_b_c_Å": {"HSE06": [5.439, 5.439, 5.439], "DD-r²SCAN": [5.438, 5.438, 5.438], "r²SCAN": [5.444, 5.444, 5.444]}, "volume_per_atom_Å3": {"HSE06": 20.11, "DD-r²SCAN": 20.1, "r²SCAN": 20.17}, "bulk_modulus_GPa": {"HSE06": 98, "DD-r²SCAN": 99, "r²SCAN": 97}, "elastic_constants_in_HSE06_GPa": {"C11": 169, "C12": 63, "C44": 81}, "band_gap_eV": {"HSE06": 1.14, "DD-r²SCAN": 1.13, "r²SCAN": 0.77}, "gap_under_pressure_meV_per_GPa": {"HSE06": -17.8, "DD-r²SCAN": -17.0, "r²SCAN": -17.7, "G₀W₀": -15.4}, "dipole_to_add_per_unit_charge_for_the_conduction_band_in_HSE06_eV": [-1.7, -1.7, -1.7, 0.0, 0.0, 0.0]}, "states": [{"charge": 1, "net_spin_μB": 1, "structure_in_HSE06": {"point_group_within_0.04_Å": "m", "in_words": "One S has 3 Si at 2.31 to 2.32 Å, and lies 0.16 Å from a site of Si, which in the perfect crystal has 4 neighbours at a mean 2.35 Å. A site of Si, which in the perfect crystal has 4 neighbours at a mean 2.35 Å, is empty, with 2 Si at 2.00 to 2.01 Å, 1 Si at 2.40 Å and 1 S at 2.51 Å from its middle. The host's other largest moves are Si by 0.47 Å and Si by 0.46 Å. The largest moments, in μB, are 0.47 on Si.", "nearest_atoms_Å": ["S 0.72 0.72 -0.73", "Si 0.28 -1.78 2.10", "Si -1.78 0.28 2.10", "Si -0.66 2.02 -2.04", "Si 2.02 -0.66 -2.04", "Si 2.03 2.03 0.67", "Si -2.12 -2.12 -0.63"]}, "Bader_charges_and_volumes_in_HSE06": "S -1.34 e and 28.4 Å³", "elastic_dipole_eV": {"HSE06": [-12.5, -12.5, -3.6, -3.2, -3.2, 11.5], "DD-r²SCAN": [-11.9, -11.9, -3.2, -3.1, -3.1, 11.1], "r²SCAN": [-11.3, -11.3, -3.2, -3.1, -3.1, 10.6]}, "relaxation_volume_Å3": {"HSE06": -15.6, "DD-r²SCAN": -14.5, "r²SCAN": -14.2}, "relaxation_volume_with_the_Fermi_level_at_the_conduction_band_Å3": {"HSE06": -18.4, "DD-r²SCAN": -17.3, "r²SCAN": -17.0}, "slopes_of_the_formation_energy": {"meV_per_%_of_biaxial_strain": {"(0 0 1)": {"HSE06": 223, "DD-r²SCAN": 214, "r²SCAN": 202}, "(0 1 0), (1 0 0)": {"HSE06": 68, "DD-r²SCAN": 63, "r²SCAN": 62}}, "meV_per_%_of_strain_under_uniaxial_stress": {"[1 1 0]": {"HSE06": -18, "DD-r²SCAN": -18, "r²SCAN": -18}, "[1 -1 0]": {"HSE06": 226, "DD-r²SCAN": 218, "r²SCAN": 207}, "[1 0 -1], [0 1 -1]": {"HSE06": -2, "DD-r²SCAN": -3, "r²SCAN": -4}, "[0 1 1], [1 0 1]": {"HSE06": 65, "DD-r²SCAN": 62, "r²SCAN": 62}}}}, {"charge": 0, "net_spin_μB": 0, "structure_in_HSE06": {"point_group_within_0.04_Å": "m", "in_words": "One S has 3 Si at 2.30 to 2.31 Å, and lies 0.17 Å from a site of Si, which in the perfect crystal has 4 neighbours at a mean 2.35 Å. A site of Si, which in the perfect crystal has 4 neighbours at a mean 2.35 Å, is empty, with 1 Si at 1.66 Å, 2 Si at 2.09 Å and 1 S at 2.52 Å from its middle. The host's other largest moves are Si by 0.76 Å, Si by 0.39 Å and Si by 0.39 Å.", "nearest_atoms_Å": ["S 0.72 0.73 -0.73", "Si 0.02 -1.78 1.78", "Si -1.80 -2.14 -0.37", "Si -1.80 0.37 2.14", "Si -0.66 2.03 -2.03", "Si 2.02 2.03 0.68", "Si 2.02 -0.68 -2.03"]}, "Bader_charges_and_volumes_in_HSE06": "S -1.34 e and 27.8 Å³", "elastic_dipole_eV": {"HSE06": [-19.6, -11.5, -11.5, 1.1, -9.5, 9.5], "DD-r²SCAN": [-19.1, -10.9, -10.9, 1.2, -9.3, 9.3], "r²SCAN": [-18.5, -10.5, -10.5, 1.1, -9.1, 9.1]}, "relaxation_volume_Å3": {"HSE06": -23.3, "DD-r²SCAN": -22.1, "r²SCAN": -21.8}, "slopes_of_the_formation_energy": {"meV_per_%_of_biaxial_strain": {"(0 0 1), (0 1 0)": {"HSE06": 226, "DD-r²SCAN": 220, "r²SCAN": 213}, "(1 0 0)": {"HSE06": 85, "DD-r²SCAN": 77, "r²SCAN": 74}}, "meV_per_%_of_strain_under_uniaxial_stress": {"[1 1 0], [1 0 -1]": {"HSE06": 4, "DD-r²SCAN": 4, "r²SCAN": 3}, "[1 -1 0], [1 0 1]": {"HSE06": 207, "DD-r²SCAN": 202, "r²SCAN": 196}, "[0 1 1]": {"HSE06": 29, "DD-r²SCAN": 24, "r²SCAN": 23}, "[0 1 -1]": {"HSE06": 51, "DD-r²SCAN": 48, "r²SCAN": 47}}}}, {"charge": -1, "net_spin_μB": 1, "structure_in_HSE06": {"point_group_within_0.04_Å": "m", "in_words": "One S has 3 Si at 2.30 to 2.31 Å, and lies on a site of Si, which in the perfect crystal has 4 neighbours at a mean 2.35 Å. A site of Si, which in the perfect crystal has 4 neighbours at a mean 2.35 Å, is empty, with 3 Si at 1.97 to 2.06 Å and 1 S at 2.49 Å from its middle. The host's other largest moves are Si by 0.43 Å and Si by 0.42 Å. The largest moments, in μB, are 0.22 on Si and 0.21 on Si.", "nearest_atoms_Å": ["S -0.72 0.72 -0.72", "Si 1.99 0.33 1.80", "Si 2.00 -1.80 -0.33", "Si -0.45 -1.91 1.92", "Si -2.03 -0.67 -2.01", "Si 0.68 2.02 -2.02", "Si -2.03 2.01 0.67"]}, "Bader_charges_and_volumes_in_HSE06": "S -1.34 e and 27.6 Å³", "elastic_dipole_eV": {"HSE06": [-8.4, -13.3, -13.3, -7.2, 1.3, -1.3], "DD-r²SCAN": [-7.9, -12.8, -12.8, -7.0, 1.2, -1.2], "r²SCAN": [-7.8, -12.5, -12.5, -6.9, 1.3, -1.3]}, "relaxation_volume_Å3": {"HSE06": -19.1, "DD-r²SCAN": -18.1, "r²SCAN": -18.2}, "relaxation_volume_with_the_Fermi_level_at_the_conduction_band_Å3": {"HSE06": -16.3, "DD-r²SCAN": -15.4, "r²SCAN": -15.3}, "slopes_of_the_formation_energy": {"meV_per_%_of_biaxial_strain": {"(0 0 1), (0 1 0)": {"HSE06": 119, "DD-r²SCAN": 113, "r²SCAN": 112}, "(1 0 0)": {"HSE06": 204, "DD-r²SCAN": 198, "r²SCAN": 194}}, "meV_per_%_of_strain_under_uniaxial_stress": {"[1 1 0], [1 0 -1]": {"HSE06": 70, "DD-r²SCAN": 66, "r²SCAN": 66}, "[1 -1 0], [1 0 1]": {"HSE06": 41, "DD-r²SCAN": 40, "r²SCAN": 38}, "[0 1 1]": {"HSE06": 172, "DD-r²SCAN": 167, "r²SCAN": 164}, "[0 1 -1]": {"HSE06": 19, "DD-r²SCAN": 18, "r²SCAN": 18}}}}], "levels": [{"transition": "(+1/0)", "above_the_valence_band_eV": {"HSE06": 0.57, "DD-r²SCAN": 0.58, "r²SCAN": 0.38}, "growth_of_its_distance_from_the_valence_band_meV_per_GPa": {"HSE06": -48, "DD-r²SCAN": -47, "r²SCAN": -47}, "growth_of_its_distance_from_the_conduction_band_meV_per_GPa": {"HSE06": 30, "DD-r²SCAN": 30, "r²SCAN": 30}}, {"transition": "(0/-1)", "notes": ["In r²SCAN it lies outside the gap."], "above_the_valence_band_eV": {"HSE06": 1.06, "DD-r²SCAN": 1.0, "r²SCAN": 0.8}, "growth_of_its_distance_from_the_valence_band_meV_per_GPa": {"HSE06": 26, "DD-r²SCAN": 25, "r²SCAN": 22}, "growth_of_its_distance_from_the_conduction_band_meV_per_GPa": {"HSE06": -44, "DD-r²SCAN": -42, "r²SCAN": -40}}], "agreement_of_the_methods": "Each of the defect's volumes and slopes has 3 methods. Of the 25 that aren't close to zero, they agree on every sign, and their range is a median 6% of the largest size. They agree on the order of the charges' volumes. With r²SCAN in VASP at 600 eV, on the same lattice, elastic constants and k-points, the relaxation volume of the charge 0 is -21.0 Å³ against -21.8, which differs by 4% of the host's volume per atom. Its dipole's components change by up to 0.5 eV and its principal values by 0.5, of at most 28.3.", "series_in_HSE06": {"hydrostatic_pressure": {"volume_change_%": [-1.5, 0.0, 1.5], "pressure_GPa": [1.52, 0.0, -1.42], "band_gap_eV": [1.109, 1.136, 1.162], "charge_+1": {"change_in_formation_energy_meV": [-156, 0, 128], "the_same_at_the_conduction_band_meV": [-183, 0, 154], "mean_distance_from_S_to_its_3_nearest_Si_Å": [2.299, 2.309, 2.319], "mean_distance_from_an_empty_site_of_Si_to_its_neighbours_Å": [2.187, 2.231, 2.277]}, "charge_0": {"change_in_formation_energy_meV": [-227, 0, 200], "mean_distance_from_S_to_its_3_nearest_Si_Å": [2.297, 2.307, 2.317], "mean_distance_from_an_empty_site_of_Si_to_its_neighbours_Å": [2.054, 2.09, 2.128]}, "charge_-1": {"change_in_formation_energy_meV": [-192, 0, 161], "mean_distance_from_S_to_its_3_nearest_Si_Å": [2.294, 2.305, 2.315], "mean_distance_from_an_empty_site_of_Si_to_its_neighbours_Å": [2.08, 2.123, 2.169]}, "(+1/0)_above_the_valence_band_eV": [0.499, 0.569, 0.64], "(0/-1)_above_the_valence_band_eV": [1.098, 1.063, 1.024]}, "biaxial_strain_on_(0 0 1)_unless_another_is_named": {"strain_%": [-2.0, -1.0, 0.0, 1.0, 2.0], "stress_GPa": [-3.92, -1.9, 0.0, 1.8, 3.49], "volume_change_per_unit_strain": 1.26, "band_gap_eV": [0.89, 1.015, 1.136, 0.965, 0.799], "rise_of_the_valence_top_beyond_its_mean_slope_meV": [97, 46, 0, 86, 169], "what_spin–orbit_coupling_would_add_to_that_rise_meV": [0, 0, 0, -14, -16], "charge_+1": {"plane": ["(0 0 1)", "(0 0 1)", null, "(0 1 0)", "(0 1 0)"], "change_in_formation_energy_meV": [-443, -200, 0, 136, 236], "the_same_at_the_conduction_band_meV": [-689, -322, 0, -35, -101], "mean_distance_from_S_to_its_3_nearest_Si_Å": [2.292, 2.301, 2.309, 2.318, 2.328], "mean_distance_from_an_empty_site_of_Si_to_its_neighbours_Å": [2.173, 2.199, 2.231, 2.269, 2.308]}, "charge_0": {"plane": ["(0 0 1)", "(0 0 1)", null, "(1 0 0)", "(1 0 0)"], "change_in_formation_energy_meV": [-616, -272, 0, 72, 117], "mean_distance_from_S_to_its_3_nearest_Si_Å": [2.288, 2.297, 2.307, 2.316, 2.325], "mean_distance_from_an_empty_site_of_Si_to_its_neighbours_Å": [2.082, 2.102, 2.09, 2.126, 2.165]}, "charge_-1": {"plane": ["(1 0 0)", "(1 0 0)", null, "(0 0 1)", "(0 0 1)"], "change_in_formation_energy_meV": [-589, -272, 0, 6, -32], "mean_distance_from_S_to_its_3_nearest_Si_Å": [2.287, 2.296, 2.305, 2.314, 2.323], "mean_distance_from_an_empty_site_of_Si_to_its_neighbours_Å": [2.063, 2.09, 2.123, 2.161, 2.198]}, "(+1/0)_above_the_valence_band_eV": [0.396, 0.497, 0.569, 0.506, 0.45], "(0/-1)_above_the_valence_band_eV": [1.089, 1.063, 1.063, 0.997, 0.914], "notes": ["At -2%, -1%, +1% and +2%, (0/-1) lies in the conduction band, so the charge -1 isn't stable in the gap there, though the supercell holds it."]}, "uniaxial_stress_along_[1 1 0]_unless_another_is_named": {"strain_%": [-1.0, 0.0, 1.0], "stress_GPa": [-1.76, 0.0, 1.7], "volume_change_per_unit_strain": 0.59, "band_gap_eV": [1.027, 1.136, 1.048], "rise_of_the_valence_top_beyond_its_mean_slope_meV": [74, 0, 40], "what_spin–orbit_coupling_would_add_to_that_rise_meV": [-13, 0, -5], "charge_+1": {"direction": ["[1 -1 0]", null, "[1 1 0]"], "change_in_formation_energy_meV": [-163, 0, 15], "the_same_at_the_conduction_band_meV": [-272, 0, -73], "mean_distance_from_S_to_its_3_nearest_Si_Å": [2.303, 2.309, 2.311], "mean_distance_from_an_empty_site_of_Si_to_its_neighbours_Å": [2.217, 2.231, 2.247]}, "charge_0": {"direction": ["[1 -1 0]", null, "[1 1 0]"], "change_in_formation_energy_meV": [-253, 0, -4], "mean_distance_from_S_to_its_3_nearest_Si_Å": [2.3, 2.307, 2.309], "mean_distance_from_an_empty_site_of_Si_to_its_neighbours_Å": [2.118, 2.09, 2.105]}, "charge_-1": {"direction": ["[0 1 1]", null, "[0 1 -1]"], "change_in_formation_energy_meV": [-256, 0, -29], "mean_distance_from_S_to_its_3_nearest_Si_Å": [2.298, 2.305, 2.306], "mean_distance_from_an_empty_site_of_Si_to_its_neighbours_Å": [2.107, 2.123, 2.139]}, "(+1/0)_above_the_valence_band_eV": [0.479, 0.569, 0.551], "(0/-1)_above_the_valence_band_eV": [1.06, 1.063, 1.038], "notes": ["At -1%, (0/-1) lies in the conduction band, so the charge -1 isn't stable in the gap there, though the supercell holds it."]}}, "run_times": ["r²SCAN relaxation and search for lower states of the perfect supercell, in our DFT code (256 atoms): 158 s on 16 vCPUs (AMD EPYC).", "r²SCAN relaxation, in our DFT code, 9 runs (255 atoms): 151 to 911 s each on 8 vCPUs (AMD EPYC 9755, Intel Xeon).", "HSE06 relaxation and search for lower states of the perfect supercell, in our DFT code (256 atoms): 30 s on one H200.", "HSE06 relaxation and search for lower states, in our DFT code, 3 runs (255 atoms): 39 to 45 s each on one H100.", "HSE06 relaxations and searches for lower states under strain of the perfect supercell, in our DFT code, 3 runs (256 atoms): 59 to 105 s each on one H100.", "HSE06 relaxations and searches for lower states under strain of the perfect supercell, in our DFT code, 5 runs (256 atoms): 60 to 110 s each on one H200.", "HSE06 relaxations and searches for lower states under strain, in our DFT code, 3 runs (255 atoms): 252 to 280 s each on one H100.", "HSE06 relaxation, in our DFT code, 2 runs (255 atoms): 14 to 19 s each on one H100.", "DD-r²SCAN relaxation and search for lower states of the perfect supercell, in our DFT code (256 atoms): 47 s on one H200.", "DD-r²SCAN relaxation and search for lower states, in our DFT code, 3 runs (255 atoms): 46 to 57 s each on one H100.", "r²SCAN relaxation and search for lower states, in our DFT code, 3 runs (255 atoms): 358 to 466 s each on 16 vCPUs (AMD EPYC 9755, Intel Xeon 6975P-C)."]}